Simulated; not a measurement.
{"property": "local vibrational modes of a defect", "host": "wurtzite AlN", "formula": "AlN", "defect": "Ge on a site of Al paired with O on a site of N", "symbol": "Ge_Al–O_N", "charge": "-2", "space_group_of_the_host": "P6_3mc", "series": ["Local modes of O on a site of N paired with another defect, in wurtzite AlN", "Local modes of Ge_Al–O_N in wurtzite AlN, by charge", "Local modes of Ge_Al–O_N(-2) across hosts"], "method": "Every value is calculated by DFT, and not measured, in the plane-wave PAW program VASP 6.6.1, and is in the meta-GGA r²SCAN unless it's under another method's name. The cell has 160 sites, on the lattice of r²SCAN in our DFT code, with one mean-value k-point, a cutoff of 500 eV and the PAW files Al, Ge_d, N_GW_new and O_GW_new. Its charge has a uniform background, and its forces no correction for that. Each run began with a rough one in PBEsol, from neutral atoms, whose mismatch in charge can set off a BRMIX warning there. The form and spin that it starts from were the lowest at this charge in HSE06, in a search of many sites, shapes and spins in our DFT code, on an earlier build, in which this charge is stable for some Fermi levels. That leaves out states whose carrier spreads into the host's bands. Such a search misses a lower form in about 4% of cases. r²SCAN relaxed that start, and moved the light atom (O#1) by ±0.02 Å along three axes. The other force constants began as the perfect supercell's in r²SCAN, with guessed springs for new bonds. Those that a local mode needs were then calculated, by further moves along it, until at least 95% of it lay along calculated moves. That analysis is by our own code. To compare methods, r²SCAN, the screened hybrid HSE06 and the GGAs PBEsol and RPBE were each set to relax the defect in a cell of 72 sites with one k-point, and to move one light atom there along its stiffest axis. All keep that one lattice. Each method's own would change its values. There is no dispersion term, spin–orbit coupling, temperature or zero-point expansion of the lattice.", "lab_check": "For modes of heavier atoms, r²SCAN passed a check against 45 measured lines in semiconductors, with none in an oxide. It found no mode for one. Its harmonic values of the rest were 2.0% off on average and 9% at worst, and its changes between defects in one host were 8% off, with the right sign in 269 of the 270 that were over 3%. HSE06 was about 2% off, and PBEsol and RPBE 3 to 4% too low. Over both H and heavier atoms, 45 isotope shifts were 4.6% off. Most of the measured lines were read in abstracts, reviews and tables, and no mode in a gap of the host's bands was among them.", "known_error": "Most defects' modes in such crystals differ by under 3% between this cell and a smaller one. But among those for which the smaller was given up, as here, they differed by up to 15%, and no cell larger than this one was tried. Harder PAW files at 950 eV changed 115 defects' modes by 0.5% on average and 7% at most. Moving every atom changed three defects' by at most 0.2%. A mode near a band's edge can count as local in one cell and not in another, and one can be missed if it's weakly localised, above all in a gap, or if it lies mostly on a displaced neighbour. Under 1,000 cm⁻¹ HSE06's values, which come from its forces, are now and then rough. ", "definitions": "A local mode here lies outside the perfect crystal's phonon bands (over 1% above their top, or in a gap and 2.5% clear of them), and has at least 30% of its kinetic energy on the light atoms and their neighbours. The defect's other atoms may have modes of their own, which are given apart, and only where they were calculated and lie over 2% above the bands. The point group is that of the atoms within about 3 Å of the defect, to 0.05 Å. Modes that it makes degenerate are given as one, at their mean, since the cell's shape and its k-points can split them, and can lower the point group too. Wavenumbers are harmonic unless they're called anharmonic, and are for each element's commonest isotope. Whether a mode shows in infrared absorption or Raman scattering isn't calculated. A light atom's force constants and own wavenumbers are with every other atom held, along its three principal axes, and aren't lines of a spectrum. Its quartiles are those of the wavenumbers among which its kinetic energy along that axis is shared once all atoms move. Inside the host's bands these are rough, since they rest mostly on the perfect crystal's force constants, and are no sharp lines. A small v is a vacancy.", "notes": ["A smaller cell, of 72 sites, was tried first and given up. A light atom's bond came out 1.5% off the search's."], "structure_in_r²SCAN": {"shape": "One Ge lies 0.44 Å from a 4-fold site of Al, with 3 N at 2.11 to 2.51 Å and 2 Al at 2.69 to 2.70 Å. One O lies 0.62 Å from a 4-fold site of N, with 3 Al at 1.78 to 1.80 Å. Those two atoms are 2.93 Å apart. Of the host's other atoms, these have drawn together: N–Al from 3.08 to 2.00 Å.", "point_group": "Cs", "atoms_Å": {"O#1": "0.000 0.000 0.000", "Al#2": "-0.429 0.252 -1.711", "Al#3": "-0.457 -1.513 0.860", "Al#4": "1.079 1.158 0.864", "N#5": "-2.040 1.180 3.618", "Ge#6": "-2.333 1.369 1.129"}, "largest_force_left_eV/Å": 0.004}, "electrons_in_r²SCAN": {"net_spin_μB": 0, "least_gap_within_one_spin_at_the_k_point_eV": 1.96, "energies_of_other_net_spins_above_it_unrelaxed_with_72_sites_and_one_k_point_eV": {"2 μB": 1.56}}, "top_of_the_host's_phonon_bands_in_r²SCAN": "898 cm⁻¹, from the force constants of a perfect cell of 160 sites. Those lack the long-range field of the longest longitudinal optical waves, which may lie higher, or in a gap. Without that field a gap among the optical bands can also close, and a mode in it then isn't listed.", "local_modes": "In r²SCAN none was found about O#1, whose motion is shared among the host's own modes, or only weakly localised.", "light_atoms_in_r²SCAN": [{"atom": "O#1", "neighbours_Å": {"Al#2": 1.782, "Al#3": 1.799, "Al#4": 1.803}, "principal_axes": [{"axis": "0.21 -0.25 0.94", "force_constant_eV/Å²": 25.0, "own_wavenumber_cm⁻¹": 651, "quartiles_cm⁻¹": [480, 720, 760]}, {"axis": "0.52 0.84 0.11", "force_constant_eV/Å²": 23.4, "own_wavenumber_cm⁻¹": 630, "quartiles_cm⁻¹": [450, 670, 750]}, {"axis": "0.83 -0.47 -0.31", "force_constant_eV/Å²": 7.51, "own_wavenumber_cm⁻¹": 357, "quartiles_cm⁻¹": [310, 340, 370]}]}], "own_wavenumber_of_O#1_along_its_stiffest_axis": {"by_method_with_72_sites_and_one_k_point_cm⁻¹": {"r²SCAN": 622, "HSE06": 619, "PBEsol": 612, "RPBE": 612, "r²SCAN with harder PAW files at 950 eV": 623}, "methods'_range_as_%_of_their_mean": 1.7}, "bonds_by_method_with_72_sites_and_one_k_point_Å": {"mean from O#1 to Al#2, Al#3 and Al#4": {"r²SCAN": 1.804, "HSE06": 1.804, "PBEsol": 1.809, "RPBE": 1.812, "r²SCAN with harder PAW files at 950 eV": 1.804}}, "host_crystal": {"primitive_cell_Å": ["3.1071 0.0000 0.0000", "-1.5536 2.6908 0.0000", "0.0000 0.0000 4.9789"], "supercell_matrices": {"160 sites": [[-4, 0, 0], [1, -2, 2], [2, 5, 0]], "72 sites": [[-3, -1, -1], [3, 1, -1], [0, -3, 1]]}}, "run_times": ["r²SCAN relaxation, force constants and local modes, in VASP, in the small cell (72 atoms): 1,058 s on 16 vCPUs (AMD EPYC).", "r²SCAN relaxation, force constants and local modes, in VASP, in the main cell (160 atoms): 2,643 s on 16 vCPUs (AMD EPYC).", "r²SCAN relaxation and displacements, in VASP, in the small cell (72 atoms): 1,057 s on 16 vCPUs (AMD EPYC).", "HSE06 relaxation and displacements, in VASP, in the small cell (72 atoms): 1,093 s on 16 vCPUs (AMD EPYC).", "PBEsol relaxation and displacements, in VASP, in the small cell (72 atoms): 175 s on 16 vCPUs (Intel Xeon).", "RPBE relaxation and displacements, in VASP, in the small cell (72 atoms): 173 s on 16 vCPUs (AMD EPYC).", "r²SCAN relaxation and displacements, in VASP, in the small cell, with harder PAW files at 950 eV (72 atoms): 580 s on 16 vCPUs (AMD EPYC).", "r²SCAN single point at another spin, in VASP, in the small cell (72 atoms): 118 s on 16 vCPUs (AMD EPYC)."]}